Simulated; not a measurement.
{"series": "The size of a vacancy of Si in crystals with a gap, at the charge +1", "what_changes": "the host", "about": "These values are gathered from the members' own records, and the series may have further members that aren't given here. A pair of members is compared in the methods that have both. The methods disagree on it if two put it in opposite orders, each by more than any stated margin, and it's otherwise too close to tell if one is within that margin. Signs are counted likewise. A percentage is null where the mean size is within the margin. Agreement between methods doesn't show that they're right.", "quantities": [{"quantity": "the relaxation volume with the Fermi level tied to the conduction band's edge, in Å³", "methods_and_checks": ["Plane-wave PAW DFT, from supercells' stresses, with each method on its own lattice. Against measurements, and as a share of their mean size, HSE06 missed the volumes of 12 dopants in Si, Ge, GaAs and diamond by 20% on average, the pressure shifts of 16 levels in Si, Ge, GaAs and InP by 19%, and the traceless dipoles of 6 defects in Si and diamond by 26%, with every clear sign right. Most of those levels' shifts are largely the band's own. No other host was checked, and so no oxide or nitride."], "members": [{"member": "3C-SiC", "note": "The search met a lower arrangement of the same atoms, as another defect or with the host rebuilt, so this one is only metastable.", "HSE06": 3.0, "DD-r²SCAN": 3.1, "r²SCAN": 2.8}, {"member": "SiGe ordered as zinc blende", "HSE06": -9.5, "DD-r²SCAN": -9.5, "r²SCAN": -10.7}, {"member": "orthorhombic Si2N2O", "note": "The search had doubts of its own about this state, such as a rearranged host or a poor fit to a point charge.", "HSE06": -1.5, "DD-r²SCAN": -1.3, "r²SCAN": -1.3}, {"member": "silicon", "HSE06": -12.3, "DD-r²SCAN": -10.3, "r²SCAN": -10.8}], "agreement": {"margin": 0.7, "all methods": {"on_each_member's_sign": {"agree": 4, "disagree": 0}, "on_each_pair's_order": {"agree": 5, "disagree": 0, "too_close_to_tell": 1}}, "DD-r²SCAN against HSE06": {"on_each_member's_sign": {"agree": 4, "disagree": 0}, "on_each_pair's_order": {"agree": 6, "disagree": 0}, "mean_difference": 0.575, "mean_absolute_difference_as_percent_of_the_mean_size": 8.7, "mean_absolute_difference_in_changes_between_members_as_percent_of_their_mean_size": 11.3}, "r²SCAN against HSE06": {"on_each_member's_sign": {"agree": 4, "disagree": 0}, "on_each_pair's_order": {"agree": 5, "disagree": 0, "too_close_to_tell": 1}, "mean_difference": 0.075, "mean_absolute_difference_as_percent_of_the_mean_size": 11.8, "mean_absolute_difference_in_changes_between_members_as_percent_of_their_mean_size": 15.8}}}]}